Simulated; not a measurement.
{"material": "amorphous Si₅₃Sr₄₀Sc₇ oxide", "family": "silicate, aluminate and oxynitride glasses", "design": {"Al": 0, "Mg": 0, "Sr": 40, "La": 0, "Y": 0, "Sc": 7, "Ta": 0, "Ti": 0, "nitrogen": 0}, "nominal_atomic_percent": {"Si": 20.66, "Sr": 15.6, "Sc": 2.73, "O": 61.01}, "method": "One small cell of this glass, which a learned potential quenched from the melt. r²SCAN in the DFT code relaxed the atoms without spin, in a cell whose volume the potential had set, and HSE06 was run on the result. A gap lies between a cell's highest filled and lowest empty levels at Γ, so tail and defect states count. The formation energy is from the elements' crystals and O₂ and N₂ molecules, with no correction. The quench is many orders of magnitude faster than any real melt's, and the glass has no hydrogen or pores, so a deposited film may be denser or lighter. This composition may crystallise or unmix when it is really melted.", "check_against_measurements": "None of these values has been checked against measurements.", "atoms_in_the_cell": {"O": 50, "Sc": 2, "Si": 17, "Sr": 13}, "shows_crystalline_order": false, "formation_energy_ev_per_atom": -3.165, "r2scan_gap_ev": 4.349, "hse06_gap_ev": 5.371, "relaxation": {"converged": true, "steps": 10, "energy_change_ev": -0.136, "largest_force_left_ev_per_angstrom": 0.053}, "structure_from_the_learned_potential": {"cubic_cell_side_angstrom": 10.712, "positions_angstrom": {"O": [[10.31, 2.183, 0.405], [10.215, 5.392, 6.542], [4.511, 2.083, 3.377], [6.525, 9.693, 10.403], [3.187, 6.033, 4.895], [9.151, 2.363, 2.538], [0.575, 7.77, 7.965], [2.511, 1.848, 9.898], [4.151, 8.462, 4.01], [9.909, 3.136, 4.958], [6.497, 10.197, 5.22], [7.307, 7.601, 8.829], [4.08, 3.848, 6.294], [8.134, 1.261, 4.575], [9.794, 6.599, 10.141], [5.133, 6.162, 9.368], [8.725, 7.691, 1.706], [3.719, 0.474, 6.081], [2.385, 5.594, 7.421], [9.589, 5.215, 1.674], [3.293, 7.709, 0.784], [1.014, 10.254, 10.492], [5.437, 9.428, 8.004], [1.423, 6.166, 1.855], [0.804, 3.604, 2.372], [1.999, 6.012, 9.968], [8.126, 10.063, 8.351], [2.817, 8.843, 6.461], [7.348, 5.961, 0.255], [5.881, 2.646, 8.777], [0.102, 5.471, 4.016], [3.672, 4.978, 0.954], [0.832, 1.026, 2.583], [8.785, 7.45, 4.503], [4.107, 10.658, 1.599], [1.597, 3.993, 5.505], [0.18, 3.948, 9.076], [8.525, 2.659, 9.406], [5.367, 7.231, 5.917], [0.09, 1.32, 8.788], [7.759, 2.824, 6.912], [1.026, 0.178, 5.995], [5.663, 2.019, 0.952], [6.436, 0.346, 2.69], [8.42, 9.718, 3.209], [0.104, 8.528, 3.242], [7.355, 4.944, 8.484], [5.519, 6.29, 3.427], [7.382, 3.785, 4.071], [2.366, 10.563, 8.328]], "Sc": [[4.86, 9.249, 5.95], [0.469, 5.884, 8.561]], "Si": [[5.029, 1.131, 2.17], [8.587, 2.756, 4.028], [4.538, 6.95, 4.517], [9.243, 8.271, 3.216], [2.66, 6.204, 0.736], [0.324, 5.163, 2.431], [2.395, 10.403, 6.682], [7.314, 3.267, 8.382], [0.046, 4.502, 5.344], [7.363, 10.643, 3.967], [8.904, 6.367, 0.731], [2.909, 4.896, 6.077], [10.179, 2.659, 9.573], [6.826, 9.213, 8.852], [6.717, 6.165, 9.408], [1.507, 0.681, 9.487], [0.004, 2.229, 1.98]], "Sr": [[5.639, 2.159, 5.79], [9.365, 0.868, 6.77], [9.977, 8.876, 9.472], [3.604, 4.106, 9.267], [7.845, 0.981, 0.582], [2.251, 1.846, 4.385], [1.874, 9.516, 1.934], [3.224, 7.719, 8.675], [7.5, 5.864, 5.688], [5.417, 8.399, 1.739], [4.663, 0.683, 9.701], [0.695, 7.692, 5.536], [5.59, 4.275, 2.169]]}}, "structure_relaxed_by_dft": {"cubic_cell_side_angstrom": 10.712, "positions_angstrom": {"O": [[10.265, 2.061, 0.424], [10.275, 5.395, 6.544], [4.564, 2.014, 3.376], [6.555, 9.698, 10.367], [3.067, 6.102, 4.924], [9.157, 2.373, 2.571], [0.635, 7.711, 7.937], [2.512, 1.869, 9.955], [4.151, 8.461, 4.012], [9.879, 3.128, 4.991], [6.517, 10.131, 5.195], [7.295, 7.601, 8.798], [4.122, 3.85, 6.016], [8.06, 1.292, 4.597], [9.811, 6.657, 10.122], [5.154, 6.127, 9.413], [8.792, 7.801, 1.658], [3.725, 0.489, 6.071], [2.459, 5.457, 7.455], [9.543, 5.289, 1.676], [3.281, 7.73, 0.821], [1.013, 10.276, 10.495], [5.45, 9.445, 7.992], [1.375, 6.202, 1.833], [0.782, 3.63, 2.254], [2.036, 6.027, 9.974], [8.147, 10.046, 8.282], [2.817, 8.885, 6.46], [7.355, 6.063, 0.276], [5.833, 2.678, 8.758], [0.064, 5.429, 3.991], [3.658, 5.012, 1.044], [0.85, 1.06, 2.61], [8.722, 7.443, 4.419], [4.119, 10.639, 1.567], [1.579, 3.96, 5.483], [0.074, 3.974, 9.217], [8.47, 2.564, 9.42], [5.23, 7.235, 5.999], [0.093, 1.348, 8.782], [7.743, 2.843, 6.926], [1.033, 0.225, 6.006], [5.717, 1.98, 0.967], [6.448, 0.247, 2.67], [8.542, 9.794, 3.254], [0.147, 8.528, 3.271], [7.384, 4.919, 8.56], [5.485, 6.222, 3.564], [7.377, 3.799, 4.057], [2.37, 10.619, 8.328]], "Sc": [[4.846, 9.267, 5.942], [0.491, 5.866, 8.575]], "Si": [[5.061, 1.082, 2.161], [8.57, 2.766, 4.045], [4.465, 6.956, 4.565], [9.284, 8.301, 3.203], [2.653, 6.231, 0.758], [0.29, 5.178, 2.395], [2.395, 10.439, 6.689], [7.292, 3.264, 8.402], [0.035, 4.491, 5.336], [7.378, 10.631, 3.965], [8.919, 6.451, 0.711], [2.905, 4.86, 6.03], [10.121, 2.631, 9.611], [6.851, 9.218, 8.819], [6.731, 6.174, 9.42], [1.51, 0.717, 9.5], [0.002, 2.227, 1.982]], "Sr": [[5.662, 2.122, 5.798], [9.366, 0.903, 6.771], [10.047, 8.891, 9.384], [3.601, 4.103, 9.391], [7.868, 0.887, 0.615], [2.314, 1.861, 4.388], [1.887, 9.54, 1.923], [3.314, 7.642, 8.574], [7.373, 5.899, 5.545], [5.41, 8.364, 1.736], [4.663, 0.672, 9.719], [0.778, 7.644, 5.501], [5.544, 4.233, 2.246]]}}, "run_times": ["a learned potential's quench at 7 K/ps in LAMMPS, 4 melts to a run, 4 runs (398 to 400 atoms): 2,780 to 4,301 s each on 4 vCPUs (AMD EPYC).", "a learned potential's quench of 6 small cells in LAMMPS (82 atoms): 160 s on 4 vCPUs (AMD EPYC).", "r²SCAN relaxation, 6 runs (77 to 82 atoms): 21 to 58 s each on 16 vCPUs (AMD EPYC).", "r²SCAN single point, 6 runs (77 to 82 atoms): 6 to 9 s each on 16 vCPUs (AMD EPYC).", "HSE06 single point, 6 runs (77 to 82 atoms): 14 to 38 s each on 16 vCPUs (AMD EPYC, Intel Xeon)."]}